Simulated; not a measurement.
{"material": "Cmcm ScGe₂(010) on Cmce Bi₂TeO₆(010)", "family": "metals on semiconductors and insulators", "design": {"substrate": "Bi2TeO6", "film": "ScGe2", "fit": 1}, "method": "One abrupt interface between two stoichiometric slabs in vacuum, at 0 K, with the film strained to the substrate. Indices are on the axes of each space group's standard setting. Each crystal was relaxed beforehand in r²SCAN+rVV10 in VASP. The learned potential PET-MAD ranked its faces and endings, and with D3 chose the arrangement, and but for magnetic metals and some other magnets set the film's thinning and inner displacements and each slab's far face, which DFT holds as they are. r²SCAN+rVV10 in our DFT code (PAW, 480 eV, dipole correction) relaxed up to 6 Å on each side of the interface, and the same atoms of each slab alone, for up to three pairs of endings. The values are those of the pair with the highest work of separation less the cost of its two cuts, which is the potential's less what the bare slabs gain in DFT. Band edges are those of the unstrained bulk crystals in HSE06, plus any spin–orbit shift from r²SCAN in VASP, lined up by the atoms' potentials in each slab's middle, and followed to the interface along any field there.", "check_against_measurements": {"summary": "The barriers were compared with published measurements on 249 pairs, whatever face was measured and with a pair's two barriers related by its measured gap, and were 0.45 eV off for electrons and 0.53 for holes (root mean square), with the largest misses on wide gaps. Their differences between two substrates under one metal beat predicting none, though for electrons only narrowly without the gaps of over 5 eV, but those between two metals on one substrate didn't: they were 0.44 eV off against 0.38, though 70% of those measured at 0.2 eV or more had the right sign. The works were compared with those of 62 pairs, mostly from liquid drops on ceramics or glass and then raised by 28% (the median by which the solid metals' calculated surface energies exceed their liquids' measured surface tensions), and were 0.76 J/m² too high on average, most of all on nitrides, SiC and diamond, and their differences were worse than predicting none (1.04 against 0.54 J/m²). The dipole is unchecked. Where two metals' barriers were calculated to differ by 0.65 eV or more, the measured difference was typically a third of that, so a ranking of metals is the calculation's, and may not hold in real contacts. The 25 electron barriers that were calculated at 0.6 eV or less, with 1.5 eV or more for holes, were 0.5 eV too low on average. About a fifth of the library was added after this comparison: most of its magnets, ordered alloys and semimetals, every crystal of over 24 atoms, and those with Pr, Nd or a noble gas. Eleven electron barriers with those metals, seven of them Cr's, were then 0.77 eV off, or 0.43 without Cr on BN, which was 2.2 eV too low. Three more were stopped unfinished.", "properties": {"electron barrier": {"bar": "missed, with an error in a change of substrate of 0.63 eV, against a bar of 0.40 and 1.31 for predicting no change", "least_change_taken_as_resolved": "0.65 eV"}, "hole barrier": {"bar": "missed, with an error in a change of substrate of 0.80 eV, against a bar of 0.40 and 1.71 for predicting no change", "least_change_taken_as_resolved": "0.8 eV"}}, "failed": {"a barrier's change between two metals on one substrate": "an error of 0.44 eV, against a bar of 0.40 and 0.38 for predicting no change", "work of separation": "an error in a change of 1.04 J/m², against a bar of 0.45 and 0.54 for predicting no change"}}, "known_limit": "Against measurements of liquid metals on crystals with a gap, this method's works of separation did worse than predicting no change. They are those of ideal, clean faces, and can be many times the measured ones, above all on diamond, SiC and nitrides. Our DFT code often warns that a k-mesh, which is shifted off Γ, lacks the crystal's symmetry. For 107 bulk crystals with that warning, the HSE06 gaps were within 0.1 eV of VASP's. Its effect on the slabs is untested.", "warnings": ["Nothing tests how far the two crystals would react in time, or whether this interface could be grown. Other faces, endings or oxygen contents can give very different values."], "caution": "Some of these results are doubtful; see the notes after them.", "substrate": {"formula": "Bi2TeO6", "space_group": "Cmce", "lattice_lengths_A": [5.362, 16.491, 5.373], "face": "(010)", "cells_in_the_ending": 1, "outer_planes_before_relaxing": "O₂, Bi₂ at 1.3 Å, O₂ at 2.3 Å (the cut goes through a plane of O₄, and leaves it partly filled, with O₂)", "on_the_relaxed_bare_face": "each element's outermost atom lies at a depth of 0.0 Å for O, 1.0 Å for Bi and 4.1 Å for Te", "hse06_gap_eV": 2.97, "r2scan_rvv10_gap_without_spin_orbit_coupling_eV": 2.15, "spin_orbit_coupling_included": true, "bare_ionisation_energy_eV": 8.22, "bare_electron_affinity_eV": 5.25}, "film": {"formula": "ScGe2", "space_group": "Cmcm", "lattice_lengths_A": [3.868, 14.955, 3.777], "face": "(010)", "cells_in_the_ending": 1, "outer_planes_before_relaxing": "Sc, Ge at 0.7 Å, Ge at 2.4 Å", "on_the_relaxed_bare_face": "each element's outermost atom lies at a depth of 0.0 Å for Sc and 0.3 Å for Ge", "note": "The lattice lengths are the unstrained crystal's, and the bare levels the strained film's.", "bare_work_function_eV": 2.8}, "fit": "2 cells of ScGe₂(010) on 1 of Bi₂TeO₆(010), with [10-1] along [100], in 28.8 Å² and 78 atoms; the film is strained by +0.5% and −1.9% in the plane and +0.8% along its normal", "values": {"electron_barrier_eV": 0.68, "hole_barrier_eV": 2.28, "work_of_separation_J_per_m2": 3.31, "shortest_distance_across_A": 2.04, "interface_dipole_eV": -3.13}, "standard_errors": {}, "definitions": {"electron_barrier_eV": "The substrate's conduction edge less the Fermi level.", "hole_barrier_eV": "The Fermi level less the substrate's valence edge.", "work_of_separation_J_per_m2": "The energy to part the interface into two relaxed slabs, with the film still strained.", "shortest_distance_across_A": "The shortest distance between an atom of the substrate and one of the film.", "interface_dipole_eV": "How far joining raises the film's levels against the substrate's, from where a common vacuum level puts them."}, "search": ["the learned potential PET-MAD, with D3's dispersion, relaxed 32 placings of 2 pairs of endings, and has a work of separation of 3.39 J/m² for this one", "Bi₂TeO₆ ends, before relaxing and in one cell of its face, in O₂, Bi₂ at 1.3 Å, O₂ at 2.3 Å (the cut goes through a plane of O₄, and leaves it partly filled, with O₂)", "ScGe₂ ends, before relaxing and in one cell of its face, in Sc, Ge at 0.7 Å, Ge at 2.4 Å"], "other_endings": [], "bonding": "shortest distance across 2.04 Å (Sc–O, the film's atom first); contacts within 1.17 times their covalent radii and 0.7 Å of both atoms' shortest: Sc–O 13.9 per nm² at 2.04–2.11 Å", "structure": {"cell_A": [[5.362, 0.0, 0.0], [0.0, 5.373, 0.0], [0.0, 0.0, 53.76]], "symbols": "O O Bi Bi O O O O Te Te O O O O Bi Bi O O O O Bi Bi O O O O Te Te O O O O Bi Bi O O O O Bi Bi O O O O Te Te O O O O Bi Bi O O Ge Ge Sc Ge Ge Sc Ge Ge Sc Ge Ge Sc Ge Ge Sc Ge Ge Sc Ge Ge Sc Ge Ge Sc", "substrate_atoms": 54, "positions_from_the_learned_potential_A": [[3.95, 1.72, 7.13], [1.27, 0.97, 7.13], [2.91, 0.31, 8.18], [0.22, 2.38, 8.19], [2.53, 2.12, 9.45], [5.21, 0.56, 9.45], [4.23, 3.77, 10.77], [1.54, 4.29, 10.77], [2.64, 2.68, 11.26], [5.32, 0.0, 11.26], [1.06, 1.59, 11.72], [3.74, 1.1, 11.73], [2.68, 3.08, 13.1], [5.36, 4.98, 13.1], [2.68, 5.32, 14.11], [5.36, 2.74, 14.11], [1.34, 4.03, 15.38], [4.02, 4.03, 15.38], [1.34, 1.34, 15.42], [4.02, 1.34, 15.42], [0.0, 0.05, 16.69], [2.68, 2.63, 16.69], [5.36, 2.29, 17.7], [2.68, 0.39, 17.7], [1.34, 4.03, 19.08], [4.02, 4.03, 19.08], [5.36, 2.69, 19.52], [2.68, 0.0, 19.52], [4.02, 1.34, 19.96], [1.34, 1.34, 19.96], [5.36, 3.08, 21.34], [2.68, 4.98, 21.34], [5.36, 5.32, 22.36], [2.68, 2.74, 22.36], [4.02, 4.03, 23.63], [1.34, 4.03, 23.63], [4.02, 1.34, 23.66], [1.34, 1.34, 23.66], [2.68, 0.05, 24.93], [0.0, 2.63, 24.93], [2.68, 2.29, 25.95], [5.36, 0.39, 25.95], [3.47, 4.45, 27.46], [0.9, 3.66, 27.37], [2.6, 2.77, 27.77], [5.3, 5.35, 27.77], [1.6, 1.25, 28.4], [4.21, 2.02, 28.46], [2.16, 3.36, 29.72], [4.93, 4.52, 30.39], [2.95, 4.64, 31.19], [0.2, 2.47, 30.35], [1.31, 3.14, 32.34], [3.9, 3.0, 32.25], [1.29, 3.0, 46.63], [1.28, 0.32, 46.63], [5.31, 1.65, 44.35], [5.31, 4.34, 43.72], [1.29, 0.31, 42.02], [1.29, 3.0, 41.3], [2.63, 1.65, 39.11], [5.31, 1.65, 39.07], [3.96, 2.99, 36.85], [1.27, 2.98, 35.98], [5.23, 1.35, 34.53], [2.6, 2.07, 33.55], [3.97, 0.31, 46.63], [3.96, 3.0, 46.63], [2.63, 4.34, 44.35], [2.63, 1.66, 43.72], [3.97, 3.0, 42.02], [3.97, 0.31, 41.3], [5.31, 4.34, 39.11], [2.63, 4.34, 39.07], [1.29, 0.31, 36.91], [3.98, 0.31, 36.45], [2.68, 4.63, 34.62], [5.3, 3.93, 33.56]], "relaxed_positions_A": [[3.95, 1.72, 7.13], [1.27, 0.97, 7.13], [2.91, 0.31, 8.18], [0.22, 2.38, 8.19], [2.53, 2.12, 9.45], [5.21, 0.56, 9.45], [4.23, 3.77, 10.77], [1.54, 4.29, 10.77], [2.64, 2.68, 11.26], [5.32, 0.0, 11.26], [1.06, 1.59, 11.72], [3.74, 1.1, 11.73], [2.68, 3.08, 13.1], [5.36, 4.98, 13.1], [2.68, 5.32, 14.11], [5.36, 2.74, 14.11], [1.34, 4.03, 15.38], [4.02, 4.03, 15.38], [1.34, 1.34, 15.42], [4.02, 1.34, 15.42], [0.0, 0.05, 16.69], [2.68, 2.63, 16.69], [5.36, 2.29, 17.7], [2.68, 0.39, 17.7], [1.34, 4.03, 19.08], [4.02, 4.03, 19.08], [5.36, 2.69, 19.52], [2.68, 0.0, 19.52], [4.02, 1.34, 19.96], [1.34, 1.34, 19.96], [5.36, 3.08, 21.34], [2.68, 4.98, 21.34], [5.36, 5.32, 22.36], [2.68, 2.74, 22.36], [4.02, 4.03, 23.63], [1.34, 4.03, 23.63], [4.02, 1.34, 23.66], [1.34, 1.34, 23.66], [2.68, 0.05, 24.93], [0.0, 2.63, 24.93], [2.68, 2.29, 25.95], [5.36, 0.39, 25.95], [3.5, 4.44, 27.4], [0.95, 3.7, 27.29], [2.6, 2.78, 27.76], [5.31, 5.33, 27.77], [1.59, 1.27, 28.36], [4.2, 2.04, 28.46], [2.12, 3.39, 29.66], [4.91, 4.47, 30.38], [2.94, 4.62, 31.2], [0.2, 2.46, 30.36], [1.36, 3.16, 32.3], [3.93, 2.98, 32.26], [1.31, 3.04, 46.64], [1.31, 0.36, 46.64], [5.33, 1.7, 44.36], [5.33, 4.39, 43.72], [1.31, 0.36, 42.03], [1.31, 3.04, 41.31], [2.65, 1.7, 39.12], [5.33, 1.7, 39.08], [3.99, 3.04, 36.86], [1.29, 3.03, 36.05], [5.3, 1.41, 34.56], [2.64, 2.07, 33.58], [3.99, 0.36, 46.64], [3.99, 3.05, 46.64], [2.65, 4.38, 44.36], [2.65, 1.7, 43.72], [3.99, 3.04, 42.03], [3.99, 0.36, 41.31], [5.33, 4.39, 39.12], [2.65, 4.38, 39.08], [1.32, 0.35, 36.91], [4.01, 0.36, 36.45], [2.69, 4.63, 34.64], [5.3, 3.95, 33.53]], "largest_force_eV_per_A": 0.021}, "notes_on_the_results": {"warnings": ["Bi₂TeO₆'s bare levels, and so the dipole, are those of its partly filled plane, and may be far from a real surface's. So may the line-up, where the crystals hardly bond."]}, "run_times": ["structure search with the learned potential PET-MAD and D3 (78 atoms): 177 s on 16 vCPUs (AMD EPYC).", "r²SCAN+rVV10 potentials and edges of a bulk crystal in our DFT code (18 atoms): 8 s on 16 vCPUs (AMD EPYC).", "HSE06 band edges of a bulk crystal in our DFT code (18 atoms): 26 s on 16 vCPUs (Intel Xeon).", "r²SCAN+rVV10 relaxation of a slab in our DFT code, 3 runs (24 to 78 atoms): 63 to 666 s each on 16 vCPUs (AMD EPYC, Intel Xeon).", "r²SCAN+rVV10 single point of a slab in our DFT code, 3 runs (24 to 78 atoms): 31 to 372 s each on 16 vCPUs (AMD EPYC, Intel Xeon)."]}